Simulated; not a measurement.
{"formula": "La3YSe6", "space_group": "Pnnm", "property": "orbital make-up of the electronic states", "method": {"name": "r²SCAN+rVV10, with Löwdin's projections of the states", "program": "our DFT code", "known_error": "In our tests on 61 crystals, our DFT code and VASP agreed within 0.05 eV on a centre and 1 point on a share nine times in ten, but another choice of orbitals often changes a share by 10 to 60% of itself, and typically moves a centre by 0.1 eV, or by 0.3 for an early metal's d and 0.7 for a metal's p."}, "notes": ["Our DFT code projects the states on free atoms' orbitals, made orthogonal by Löwdin's method, and our own script averages over energy, so counts and shares are approximate.", "A shell's centre is the mean energy of the middle 80% of its filled states, over all its element's atoms, and its marks are the means around their 10% and 90% points. Its count includes its share of the bonds, so a formally empty shell has one too.", "The shares of the highest filled and the lowest empty state are means over any states that are degenerate with them. Those within 0.3 eV can differ, since a flatter band nearby can outweigh that state.", "The rest of the states lies in shells that aren't named, such as most elements' outer s, or in no orbital, as between the atoms. Most metals' empty p shells aren't projected on, so their neighbours' counts and shares take in part of that weight.", "The d shells of La and Y are wide enough to take in part of the neighbours' states, so their weight in the filled states can be too high.", "The f shell of La is empty in the free atom, so its count is mixed in from other states, and its weight in the filled states depends much on the projection.", "r²SCAN puts the empty f levels of La too low, so their share of the lowest empty states can be too high.", "These states are calculated without spin–orbit coupling, which would split Se 4p."], "caution": "The crystal's structure or ground state is in some doubt; see the notes after the results.", "values": {"filled_shells": {"La 5d": {"electrons_per_atom": 1.8, "centre_eV": null, "lower_mark_eV": null, "upper_mark_eV": -1.3}, "La 4f": {"electrons_per_atom": 0.2, "centre_eV": -1.6, "lower_mark_eV": -3.3, "upper_mark_eV": -0.7}, "Y 4d": {"electrons_per_atom": 1.8, "centre_eV": null, "lower_mark_eV": null, "upper_mark_eV": -1.3}, "Se 4p": {"electrons_per_atom": 4.7, "centre_eV": -2.17, "lower_mark_eV": -3.5, "upper_mark_eV": -0.9}}, "shares_within_0.3_eV_of_the_valence_band_top_percent": {"Se 4p": 88, "La 4f": 4, "La 5d": 4, "Y 4d": 1, "the rest": 3}, "shares_within_0.3_eV_of_the_conduction_band_bottom_percent": {"La 5d": 67, "Y 4d": 15, "Se 4p": 7, "La 4f": 5, "the rest": 5}, "shares_of_the_highest_filled_state_percent": {"Se 4p": 91, "La 4f": 4, "La 5d": 2, "the rest": 3}, "shares_of_the_lowest_empty_state_percent": {"La 5d": 71, "Y 4d": 16, "Se 4p": 5, "La 4f": 3, "the rest": 5}}, "structure": {"cell": {"a": 14.75, "b": 17.788, "c": 4.187}, "sites": [["La", "4g", 0.2498, 0.1012, 0], ["La", "4g", 0.3184, 0.8487, 0], ["La", "4g", 0.4521, 0.2811, 0], ["Y", "2a", 0, 0, 0], ["Y", "2c", 0, 0.5, 0], ["Se", "4g", 0.1047, 0.2463, 0], ["Se", "4g", 0.1246, 0.8872, 0], ["Se", "4g", 0.1862, 0.7096, 0], ["Se", "4g", 0.1897, 0.4763, 0], ["Se", "4g", 0.4066, 0.579, 0], ["Se", "4g", 0.4768, 0.1066, 0]], "relaxed_in": "r²SCAN+rVV10", "starting_structure": "a guess, made by putting other elements into another crystal's structure, and relaxing or resizing it with learned potentials"}, "ground_state": {"method": "r²SCAN+rVV10", "program": "our DFT code", "energy_above_hull_meV_per_atom": 0, "magnetic_order": "none"}, "notes_on_the_results": {"notes": ["Part of La 5d lies far down, among the s bands, which pull its lower mark down to −11.0 eV, and can pull its centre too, which comes out at −3.21 eV, so neither is given as a value.", "Part of Y 4d lies far down, among the s bands, which pull its lower mark down to −11.4 eV, and can pull its centre too, which comes out at −3.25 eV, so neither is given as a value.", "Energies are from the valence-band top, and states are counted down to −12 eV, or −17 for La 5d, Y 4d and Se 4p. A shell may have gaps between its marks, so its centre is a mean and needn't be a level. Weight in a distant band can pull a mark far out, and the centre too.", "The remaining notes are on the crystal's structure and ground state.", "At its size, the gap in r²SCAN+rVV10 is typically 20 to 40% too narrow, by our tests, and can be under half the real one."]}, "run_times": {"this_property": ["Our DFT code, r²SCAN+rVV10 single point with density of states (40 atoms, 63 k-points, 208-point k-mesh for the density of states): 6.3 min on 16 vCPUs (AMD EPYC)."]}}